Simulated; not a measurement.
{"material": "F-43m HoNiSb(110) on Fm-3m K₂O(110)", "family": "junctions of semiconductors and insulators", "design": {"substrate": "K2O", "film": "HoNiSb", "fit": 1}, "method": "One abrupt interface between two stoichiometric slabs in vacuum, at 0 K, with the film strained to the substrate. Each crystal was relaxed beforehand in r²SCAN+rVV10 in VASP. The learned potential PET-MAD ranked its faces and endings, and with D3 chose the arrangement, and but for a ferromagnet set the film's thinning and inner displacements and each slab's far face, which DFT holds as they are. r²SCAN+rVV10 in our DFT code (PAW, 480 eV, dipole correction) relaxed up to 6 Å on each side of the interface, and the same atoms of each slab alone, for up to three pairs of endings. The values are those of the pair with the highest work of separation less what its two cuts cost in the potential. Band edges are those of the unstrained bulk crystals in HSE06, plus any spin–orbit shift from r²SCAN in VASP, lined up by the atoms' potentials in each slab's middle, and followed to the interface along any field there.", "check_against_measurements": {"summary": "The valence offsets were compared with published measurements on 103 pairs, whatever face was measured, and the conduction offsets on 40, many of them derived from measured gaps. They were 0.91 and 0.93 eV off (root mean square). Half of the valence offsets were within 0.38 eV, but 19 missed by over 1 eV, and the worst by 3.9 eV. Sorted afterwards, those with a face that is said to be made neutral by a partly filled plane, or with a warning of a field, did no better than predicting no change, and those with a gap of over 6 eV were about 1.2 eV off. The work and the dipole are unchecked. About a fifth of the library was added after this comparison: most of its magnets, ordered alloys and semimetals, every crystal of over 24 atoms, and those with Pr, Nd or a noble gas.", "properties": {"valence offset": {"bar": "missed, with a mean error in a change of 0.92 eV, against a bar of 0.35 and 1.76 for predicting no change", "least_change_taken_as_resolved": "0.95 eV"}, "conduction offset": {"bar": "missed, with a mean error in a change of 0.70 eV, against a bar of 0.35 and 1.42 for predicting no change", "least_change_taken_as_resolved": "0.95 eV"}}}, "known_limit": "Where our DFT code holds a lanthanide's 4f shell in the core, it uses pslibrary's PAW files with an added f projector. That projector was set by agreement with VASP, so a repeat in VASP isn't wholly independent. Our DFT code often warns that a k-mesh, which is shifted off Γ, lacks the crystal's symmetry. For 107 bulk crystals with that warning, the HSE06 gaps were within 0.1 eV of VASP's. Its effect on the slabs is untested.", "warnings": ["The 4f electrons of Ho are held in the core, as for a trivalent atom.", "Nothing tests whether the two crystals would react, or whether this interface could be grown. Other faces, endings or oxygen contents can give very different values."], "caution": "Some of these results are doubtful; see the notes after them.", "substrate": {"formula": "K2O", "space_group": "Fm-3m", "lattice_lengths_A": [6.331, 6.331, 6.331], "face": "(110)", "cells_in_the_ending": 1, "outer_planes_before_relaxing": "K₂O, K₂O at 2.2 Å", "hse06_gap_eV": 3.22, "spin_orbit_coupling_included": false, "bare_ionisation_energy_eV": 3.16, "bare_electron_affinity_eV": -0.05}, "film": {"formula": "HoNiSb", "space_group": "F-43m", "lattice_lengths_A": [6.273, 6.273, 6.273], "face": "(110)", "cells_in_the_ending": 1, "outer_planes_before_relaxing": "HoNiSb, HoNiSb at 2.2 Å", "hse06_gap_eV": 0.41, "spin_orbit_coupling_included": true, "bare_ionisation_energy_eV": 3.92, "bare_electron_affinity_eV": 3.5}, "fit": "1 cell of HoNiSb(110) on 1 of K₂O(110), with [1-10] along [1-10], in 28.3 Å² and 57 atoms; the film is strained by +0.9% and +0.9% in the plane and −0.5% along its normal", "values": {"valence_offset_eV": 2.65, "conduction_offset_eV": -0.15, "work_of_separation_J_per_m2": 1.97, "shortest_distance_across_A": 2.11, "interface_dipole_eV": 3.4, "alignment": "straddling (type I), with the lower conduction edge in HoNiSb and the higher valence edge in HoNiSb"}, "standard_errors": {}, "definitions": {"valence_offset_eV": "The film's valence edge less the substrate's.", "conduction_offset_eV": "The film's conduction edge less the substrate's.", "work_of_separation_J_per_m2": "The energy to part the interface into two relaxed slabs, with the film still strained.", "shortest_distance_across_A": "The shortest distance between an atom of the substrate and one of the film.", "interface_dipole_eV": "How far joining raises the film's levels against the substrate's, from where a common vacuum level puts them."}, "search": ["the learned potential PET-MAD, with D3's dispersion, relaxed 32 placings, and has a work of separation of 2.00 J/m² for this one", "K₂O ends, before relaxing and in one cell of its face, in K₂O, K₂O at 2.2 Å", "HoNiSb ends, before relaxing and in one cell of its face, in HoNiSb, HoNiSb at 2.2 Å", "the potential has no spin, and was given Y in place of Ho"], "other_endings": [], "bonding": "shortest distance across 2.11 Å (Ho–O, the film's atom first); contacts within 1.17 times their covalent radii and 0.7 Å of both atoms' shortest: Ho–O 3.5 per nm² at 2.11 Å, Ni–K 3.5 per nm² at 2.79 Å, Sb–K 7.1 per nm² at 3.47 Å", "structure": {"cell_A": [[4.477, 0.0, 0.0], [0.0, 6.331, 0.0], [0.0, 0.0, 53.76]], "symbols": "K K O K K O K K O K K O K K O K K O K K O K K O K K O Ho Ni Sb Ho Ni Sb Ho Ni Sb Ho Ni Sb Ho Ni Sb Ho Ni Sb Ho Ni Sb Ho Ni Sb Ho Ni Sb Ho Ni Sb", "substrate_atoms": 27, "positions_from_the_learned_potential_A": [[2.24, 1.49, 6.71], [2.24, 4.84, 6.71], [4.47, 6.33, 6.99], [0.0, 4.73, 9.04], [4.47, 1.6, 9.04], [2.23, 3.17, 8.91], [2.24, 1.58, 11.25], [2.24, 4.75, 11.25], [0.0, 0.0, 11.25], [0.0, 4.75, 13.49], [0.0, 1.58, 13.49], [2.24, 3.17, 13.49], [2.24, 1.58, 15.73], [2.24, 4.75, 15.73], [0.0, 0.0, 15.73], [0.0, 4.75, 17.97], [0.0, 1.58, 17.97], [2.24, 3.17, 17.97], [2.25, 1.58, 20.15], [2.24, 4.76, 20.2], [4.48, 0.0, 20.26], [0.01, 4.71, 22.47], [0.01, 1.59, 22.37], [2.24, 3.14, 22.43], [2.25, 1.47, 24.45], [2.24, 4.53, 24.77], [4.48, 6.26, 24.72], [2.24, 3.13, 46.99], [0.01, 4.82, 46.8], [2.25, 6.28, 47.05], [0.01, 0.01, 44.75], [2.25, 1.61, 44.75], [0.0, 3.16, 44.77], [2.24, 3.17, 42.52], [0.01, 4.75, 42.52], [2.24, 0.0, 42.52], [0.01, 0.01, 40.32], [2.24, 1.58, 40.32], [0.01, 3.17, 40.32], [2.24, 3.17, 38.11], [0.01, 4.75, 38.11], [2.24, 0.0, 38.11], [0.01, 0.01, 35.91], [2.24, 1.58, 35.91], [0.01, 3.17, 35.91], [2.24, 3.17, 33.7], [0.01, 4.75, 33.7], [2.24, 0.0, 33.7], [0.01, 0.01, 31.46], [2.24, 1.57, 31.5], [0.0, 3.18, 31.5], [2.25, 3.19, 29.31], [0.0, 4.77, 29.25], [2.24, 6.31, 29.22], [0.0, 0.0, 26.82], [2.25, 1.69, 27.28], [0.01, 3.12, 27.04]], "relaxed_positions_A": [[2.24, 1.49, 6.71], [2.24, 4.84, 6.71], [4.47, 6.33, 6.99], [0.0, 4.73, 9.04], [4.47, 1.6, 9.04], [2.23, 3.17, 8.91], [2.24, 1.58, 11.25], [2.24, 4.75, 11.25], [0.0, 0.0, 11.25], [0.0, 4.75, 13.49], [0.0, 1.58, 13.49], [2.24, 3.17, 13.49], [2.24, 1.58, 15.73], [2.24, 4.75, 15.73], [0.0, 0.0, 15.73], [0.0, 4.75, 17.97], [0.0, 1.58, 17.97], [2.24, 3.17, 17.97], [2.24, 1.58, 20.17], [2.24, 4.76, 20.22], [4.48, 0.01, 20.25], [0.0, 4.72, 22.52], [0.0, 1.61, 22.41], [2.24, 3.16, 22.39], [2.24, 1.5, 24.49], [2.24, 4.57, 24.82], [4.48, 6.3, 24.73], [2.24, 3.1, 46.9], [0.0, 4.79, 46.71], [2.24, 6.25, 46.96], [0.01, -0.01, 44.66], [2.24, 1.58, 44.67], [0.0, 3.13, 44.68], [2.24, 3.15, 42.44], [0.0, 4.72, 42.44], [2.24, -0.03, 42.44], [0.0, -0.02, 40.23], [2.24, 1.56, 40.23], [0.0, 3.14, 40.23], [2.24, 3.15, 38.03], [0.0, 4.72, 38.03], [2.24, -0.03, 38.02], [0.0, -0.02, 35.82], [2.24, 1.56, 35.82], [0.0, 3.14, 35.82], [2.24, 3.15, 33.61], [0.0, 4.72, 33.61], [2.24, -0.03, 33.61], [0.0, -0.01, 31.4], [2.24, 1.55, 31.44], [0.0, 3.15, 31.43], [2.24, 3.17, 29.27], [0.0, 4.76, 29.24], [2.24, 6.27, 29.17], [0.0, 0.03, 26.84], [2.24, 1.65, 27.28], [0.0, 3.12, 27.03]], "largest_force_eV_per_A": 0.013}, "notes_on_the_results": {"warnings": ["The slab of K₂O carries a field, by which its levels are put 0.26 eV lower at the interface than in its middle. The values are less sure for that."]}, "run_times": ["structure search with the learned potential PET-MAD and D3 (57 atoms): 131 s on 16 vCPUs (AMD EPYC).", "r²SCAN+rVV10 potentials and edges of a bulk crystal in our DFT code, 2 runs (3 atoms): 6 to 8 s each on 16 vCPUs (AMD EPYC).", "HSE06 band edges of a bulk crystal in our DFT code (3 atoms): 5 s on 16 vCPUs (AMD EPYC).", "HSE06 band edges of a bulk crystal in our DFT code (3 atoms): 23 s on 16 vCPUs (AMD EPYC).", "r²SCAN+rVV10 relaxation of a slab in our DFT code (57 atoms): 1,428 s on 16 vCPUs (AMD EPYC).", "r²SCAN+rVV10 single point of a slab in our DFT code (57 atoms): 624 s on 16 vCPUs (AMD EPYC).", "r²SCAN+rVV10 relaxation of a slab in our DFT code, 2 runs (27 to 30 atoms): 25 to 53 s each on 16 vCPUs (AMD EPYC).", "r²SCAN+rVV10 single point of a slab in our DFT code, 2 runs (27 to 30 atoms): 15 to 31 s each on 16 vCPUs (AMD EPYC, Intel Xeon)."]}